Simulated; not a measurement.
{"formula": "V10Si6P", "space_group": "P-31m", "property": "magnetic ground state among collinear orders", "method": {"name": "r²SCAN", "program": "dft", "known_error": "On metals of V to Ni other than oxides and halides in our tests, it told rightly whether a magnet has a net moment or is an antiferromagnet in 82 of 96, made strong magnets' net moments 14% too large on average, and gave moments to 13 of 22 that have no magnetic order. Its competing phases and elements may have used any of our builds. Put on one zero, their energies agreed within 0.13 meV per atom in nine of ten, but about one magnetic run in fifty ended in another state."}, "notes": ["The moments are spins alone, and a site's is that within a sphere whose radius is about 0.4 of its atom's shortest bond.", "A label such as V2 counts that element's sites, in the structure's order.", "Moments that are too large can reverse the polarisation's sign, as they do in iron.", "In our tests r²SCAN made most magnetic metals' net moments too large, a few by over half. A weak moment can be several times too large, and even a large one may not be real."], "caution": "Some of these results are doubtful; see the notes after them.", "structure": {"cell": {"a": 7.207, "c": 4.861}, "sites": [["V", "2c", "1/3", "2/3", 0], ["V", "2d", "1/3", "2/3", 0.5], ["V", "6k", 0.2578, 0, 0.2634], ["Si", "6k", 0.3972, 0, 0.7501], ["P", "1a", 0, 0, 0]], "relaxed_in": "r²SCAN", "starting_structure": "a guess, made by putting other elements into another crystal's structure, and relaxing or resizing it with learned potentials"}, "values": {"magnetic_order": "ferromagnetic", "kind_of_order_is_decided_in_this_method": false, "net_moment_μB_per_formula_unit": 1.02, "magnetisation_T": 0.055, "site_moments_μB": {"V2": -0.06, "V3": 0.17}, "spin_polarisation_at_fermi_level_percent": -12, "list_of_orders": [{"order": "parallel spins", "energy_meV_per_magnetic_atom": 0}, {"order": "no moments", "energy_meV_per_magnetic_atom": 0.9}]}, "ground_state": {"method": "r²SCAN", "program": "dft", "energy_above_hull_meV_per_atom": 0}, "notes_on_the_results": {"notes": ["By their coarse meshes of k-points, the list's energies can be several meV off.", "The polarisation is averaged over about 0.1 eV, and is negative since it favours the minority spin.", "The magnetic order is undecided, since the lowest states are too close to rank with confidence. One of them has no moments, and the values are for another. DFT often gives a metal weak moments that the real one lacks, so this one's may not be real.", "This is the lowest state found from ten collinear starts. The list's distances and energies, per magnetic atom, are from rougher runs with fewer k-points, on the structure relaxed from parallel spins. With the full k-points, and relaxed only where that promised a gain, the best other state lies 1.3 meV per magnetic atom higher. The atoms that count as magnetic here are 3/5 of the V."]}}